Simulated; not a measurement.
{"property": "ideal shear strength", "host": "ZnS", "host_structure": "zinc-blende", "load": "shear on (1 1 1) along [1 1 -2]", "series": ["Ideal strengths of zinc-blende ZnS", "The ideal strength of zinc-blende crystals in shear on (1 1 1) along [1 1 -2]"], "definition": "The crystal's (1 1 1) planes, whose normal is z, are sheared evenly towards [1 1 -2], which is x, with its atoms and the other five stresses relaxed. The ideal strength is the first peak of the true stress against the engineering strain, along a path that keeps the cell's periodicity and the symmetry that the load leaves. It is an upper bound for a crystal with no defects, and real ones usually fail far below it.", "method": "r²SCAN, PBEsol and RPBE each relaxed the crystal and followed its own path, in VASP 6.6.1 (a patched build), in a cell of 2 atoms with 5,832 k-points and Gaussian smearing of 0.1 eV. All values are from plane waves to 600 eV and the PAW datasets Zn_GW and S_h. Stresses were corrected for the basis's Pulay stress. An optimiser of ours relaxed whatever the load's symmetry leaves free, until what was left should change the stress by about 1% or 0.02 GPa, though a point, even the peak, can be some 6% high where the crystal is about to give way. The highest point was then nudged, within that symmetry, and relaxed again more tightly. A fall of under 2% or 0.03 GPa isn't counted as a peak. The peak is the highest calculated point, so its strain can be off by half a step, and its stress can be about 2% low. HSE06 is a single point at r²SCAN's peak, on 125 k-points. Its stress is the slope of its energy along that path, with r²SCAN's change to the finer mesh added, so it only estimates its own peak. The runs had no spin. r²SCAN's path was tested near its highest stress, and further back if it was unstable there. The test took the phonons by finite displacements (Phonopy), at the 16 wavevectors of a supercell of 32 atoms with 81 k-points, and long waves in every direction from the elastic constants under that stress. It misses instabilities at other wavevectors, and any that has healed by that strain. Wavevectors are in the conventional cell's reciprocal vectors. Gaps are those on the k-mesh. There is no spin–orbit coupling, zero-point motion or temperature.", "known_errors": "On the cases calculated so far, the main method missed its check against published measurements, most of them taken from abstracts or at second hand: a crystal's lowest limit in shear differed from the stress at an indenter's first pop-in by 38% (1.9 GPa) at the median of 22 crystals, and was the higher in 12, and the order was right in 83% of the pairs whose measurements differ by over 30%. In a sample of cases, a finer k-mesh with less smearing moved most peaks by under 1%, but several metals' by up to 7%. Where a curve pauses, the mesh can also decide whether that pause counts as the first peak, and so change the value severalfold. Single points in a second code, our DFT code, on the same structures gave most peak stresses within 2%, and all over 1 GPa within 6%. Where PBEsol's peak was estimated in the same way as HSE06's, as a test, it missed that functional's own by 1% at the median, but by over 10% in a few cases.", "doubts": ["Some of these results are doubtful; see the notes after them."], "peak_stress_GPa": {"r2SCAN": 6.09, "PBEsol": 5.5, "RPBE": 5.7, "HSE06": 6.12}, "agreement": "The methods span 0.62 GPa, or 11% of their mean size.", "strain_at_the_peak_percent": {"r2SCAN": 52.5, "PBEsol": 50.9, "RPBE": 52.5}, "how_the_path_ends": {"r2SCAN, PBEsol and RPBE": "The stress passes through a smooth peak."}, "earlier_instability": "In r²SCAN no tested phonon or long wave is clearly unstable at a strain of 49.0%, where the stress is 98% of its highest.", "peak_stress_over_modulus_under_this_load_r2SCAN": 0.226, "unstrained_crystal": {"space_group": "F-43m (216)", "conventional_cell_to_which_the_indices_refer": {"r2SCAN": {"a_ang": 5.393}, "PBEsol": {"a_ang": 5.36}, "RPBE": {"a_ang": 5.513}}, "modulus_under_this_load_from_the_elastic_constants_r2SCAN_GPa": 26.9, "the_same_from_a_parabola_through_the_path's_first_three_points_r2SCAN_GPa": 26.3, "structure_r2SCAN": {"cell_ang": [[-1.101, 1.907, 3.114], [-1.101, -1.907, 3.114], [2.202, 0.0, 3.114]], "atoms_ang": ["Zn 0.000 0.000 0.000", "S 0.000 0.000 2.335"]}}, "path_r2SCAN": {"columns": ["strain_percent", "stress_GPa", "energy_meV_per_atom", "volume_change_percent", "strain_along_z_percent", "the_Zn–S_bond_that_stretches_most_ang", "gap_eV"], "rows": ["0.0 | 0.0 | 0.0 | 0.0 | 0.0 | 2.335 | 2.69", "1.4 | 0.36 | 0.3 | 0.0 | 0.0 | 2.336 | 2.66", "3.5 | 0.88 | 1.9 | -0.1 | 0.0 | 2.339 | 2.61", "7.0 | 1.66 | 7.5 | -0.2 | 0.0 | 2.343 | 2.54", "10.5 | 2.32 | 16.3 | -0.3 | -0.1 | 2.348 | 2.48", "14.0 | 2.9 | 27.7 | -0.6 | -0.2 | 2.353 | 2.43", "17.5 | 3.37 | 41.6 | -0.9 | -0.3 | 2.358 | 2.39", "21.0 | 3.78 | 57.6 | -1.4 | -0.5 | 2.365 | 2.35", "24.5 | 4.12 | 75.4 | -1.8 | -0.8 | 2.372 | 2.32", "28.0 | 4.43 | 94.7 | -2.4 | -1.1 | 2.38 | 2.18", "31.5 | 4.71 | 115.2 | -3.1 | -1.4 | 2.388 | 1.96", "35.0 | 4.98 | 137.0 | -3.8 | -1.8 | 2.398 | 1.74", "38.5 | 5.25 | 159.9 | -4.5 | -2.2 | 2.411 | 1.52", "42.0 | 5.52 | 183.5 | -5.3 | -2.5 | 2.425 | 1.31", "45.5 | 5.77 | 208.0 | -6.0 | -2.7 | 2.441 | 1.11", "49.0 | 5.99 | 232.8 | -6.8 | -3.0 | 2.458 | 0.92", "52.5 | 6.09 | 257.4 | -7.7 | -3.2 | 2.479 | 0.74", "56.0 | 6.04 | 281.3 | -8.6 | -3.4 | 2.498 | 0.58", "59.5 | 5.58 | 303.1 | -10.0 | -3.7 | 2.519 | 0.43"]}, "tests_of_stability_r2SCAN": {"columns": ["strain_percent", "lowest_phonon", "stiffness_of_the_softest_long_wave_GPa"], "rows": ["49.0 | 1.69 THz at q = (1, 0, 0) | 4.3"]}, "path_PBEsol_strain_percent_and_stress_GPa": "0.0 0.0; 1.4 0.35; 3.5 0.86; 7.0 1.62; 10.5 2.28; 14.0 2.84; 17.5 3.31; 21.0 3.71; 24.5 4.04; 28.0 4.32; 31.5 4.57; 35.0 4.8; 38.5 5.01; 42.0 5.21; 45.5 5.39; 49.0 5.47; 50.9 5.5; 52.5 5.49; 54.2 5.4; 56.0 5.24", "path_RPBE_strain_percent_and_stress_GPa": "0.0 0.0; 1.4 0.34; 3.5 0.81; 7.0 1.54; 10.5 2.18; 14.0 2.73; 17.5 3.21; 21.0 3.62; 24.5 3.96; 28.0 4.27; 31.5 4.53; 35.0 4.78; 38.5 5.01; 42.0 5.22; 45.5 5.42; 49.0 5.6; 51.2 5.67; 52.5 5.7; 53.4 5.61", "at_the_highest_stress_r2SCAN": {"space_group": "Cm (8)", "stresses_xx_yy_zz_yz_xz_xy_GPa_tension_positive": [0.0, -0.03, 0.0, 0.0, 6.09, 0.0], "bonds_in_the_cell_with_their_lengths_unstrained_and_here_ang": ["2 Zn–S: 2.34 to 2.48", "2 Zn–S: 2.34 to 2.31"], "structure": {"cell_ang": [[0.633, 1.998, 3.015], [0.633, -1.998, 3.015], [3.637, 0.0, 3.015]], "atoms_ang": ["Zn -0.056 0.000 0.088", "S 1.282 0.000 2.173"]}}, "gaps_there_on_HSE06's_mesh_eV": {"HSE06": 1.85, "r2SCAN": 1.2}, "notes_on_the_results": {"doubts": ["The peak is far out, so a distortion that the path forbids may well set in much earlier."]}, "run_times": ["r²SCAN relaxation of the crystal, in VASP (2 atoms): 142 s on 16 vCPUs (AMD EPYC).", "r²SCAN relaxations along the path, in VASP, 5 runs (2 atoms): 593 to 1,444 s each on 16 vCPUs (AMD EPYC, Intel Xeon).", "HSE06 single point at the peak, in VASP (2 atoms): 160 s on 32 vCPUs (AMD EPYC).", "r²SCAN single point at the peak, in VASP (2 atoms): 19 s on 16 vCPUs (Intel Xeon).", "r²SCAN phonons and stiffness of the unstrained crystal, in VASP (32 atoms): 3,180 s on 32 vCPUs (AMD EPYC).", "r²SCAN phonons and stiffness of the strained crystal, in VASP (32 atoms): 9,435 s on 32 vCPUs (AMD EPYC).", "PBEsol relaxation of the crystal, in VASP (2 atoms): 24 s on 16 vCPUs (AMD EPYC).", "PBEsol relaxations along the path, in VASP, 2 runs (2 atoms): 908 to 1,202 s each on 16 vCPUs (AMD EPYC).", "RPBE relaxation of the crystal, in VASP (2 atoms): 23 s on 16 vCPUs (AMD EPYC).", "RPBE relaxations along the path, in VASP, 3 runs (2 atoms): 794 to 1,568 s each on 16 vCPUs (AMD EPYC, Intel Xeon)."]}